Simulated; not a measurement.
{"material": "P4₂/m PdS(001) on F-43m SiC(110)", "family": "junctions of semiconductors and insulators", "design": {"substrate": "SiC", "film": "PdS", "fit": 1}, "method": "One abrupt interface between two stoichiometric slabs in vacuum, at 0 K, with the film strained to the substrate. Indices are on the axes of each space group's standard setting. Each crystal was relaxed beforehand in r²SCAN+rVV10 in VASP. The learned potential PET-MAD ranked its faces and endings, and with D3 chose the arrangement, and but for magnetic metals and some other magnets set the film's thinning and inner displacements and each slab's far face, which DFT holds as they are. r²SCAN+rVV10 in our DFT code (PAW, 480 eV, dipole correction) relaxed up to 6 Å on each side of the interface, and the same atoms of each slab alone, for up to three pairs of endings. The values are those of the pair with the highest work of separation less the cost of its two cuts, which is the potential's less what the bare slabs gain in DFT. Band edges are those of the unstrained bulk crystals in HSE06, plus any spin–orbit shift from r²SCAN in VASP, lined up by the atoms' potentials in each slab's middle, and followed to the interface along any field there.", "check_against_measurements": {"summary": "The valence offsets were compared with published measurements on 103 pairs, whatever face was measured, and the conduction offsets on 40, many of them derived from measured gaps. They were 0.91 and 0.93 eV off (root mean square). Half of the valence offsets were within 0.38 eV, but 19 missed by over 1 eV, and the worst by 3.9 eV. Sorted afterwards, those with a face that is said to be made neutral by a partly filled plane, or with a warning of a field, did no better than predicting no change, and those with a gap of over 6 eV were about 1.2 eV off. The work and the dipole are unchecked. About a fifth of the library was added after this comparison: most of its magnets, ordered alloys and semimetals, every crystal of over 24 atoms, and those with Pr, Nd or a noble gas.", "properties": {"valence offset": {"bar": "missed, with a mean error in a change of 0.92 eV, against a bar of 0.35 and 1.76 for predicting no change", "least_change_taken_as_resolved": "0.95 eV"}, "conduction offset": {"bar": "missed, with a mean error in a change of 0.70 eV, against a bar of 0.35 and 1.42 for predicting no change", "least_change_taken_as_resolved": "0.95 eV"}}}, "known_limit": "Our DFT code often warns that a k-mesh, which is shifted off Γ, lacks the crystal's symmetry. For 107 bulk crystals with that warning, the HSE06 gaps were within 0.1 eV of VASP's. Its effect on the slabs is untested.", "warnings": ["Nothing tests how far the two crystals would react in time, or whether this interface could be grown. Other faces, endings or oxygen contents can give very different values."], "caution": "Some of these results are doubtful; see the notes after them.", "substrate": {"formula": "SiC", "space_group": "F-43m", "lattice_lengths_A": [4.35, 4.35, 4.35], "face": "(110)", "cells_in_the_ending": 1, "outer_planes_before_relaxing": "SiC, SiC at 1.5 Å", "on_the_relaxed_bare_face": "each element's outermost atom lies at a depth of 0.0 Å for C and 0.2 Å for Si", "hse06_gap_eV": 2.22, "r2scan_rvv10_gap_without_spin_orbit_coupling_eV": 1.68, "spin_orbit_coupling_included": false, "bare_ionisation_energy_eV": 6.71, "bare_electron_affinity_eV": 4.49}, "film": {"formula": "PdS", "space_group": "P4_2/m", "lattice_lengths_A": [6.448, 6.448, 6.615], "face": "(001)", "cells_in_the_ending": 2, "outer_planes_before_relaxing": "Pd₃, Pd₂S₈ at 1.7 Å", "on_the_relaxed_bare_face": "each element's outermost atom lies at a depth of 0.0 Å for Pd and 0.1 Å for S", "note": "The lattice lengths are the unstrained crystal's, and the bare levels the strained film's.", "hse06_gap_eV": 0.88, "r2scan_rvv10_gap_without_spin_orbit_coupling_eV": 0.17, "spin_orbit_coupling_included": true, "bare_ionisation_energy_eV": 6.15, "bare_electron_affinity_eV": 5.27}, "fit": "2 cells of PdS(001) on 6 of SiC(110), with [1-10] along [001], in 80.3 Å² and 256 atoms; the film is strained by +1.2% and −4.6% in the plane and +1.9% along its normal", "values": {"valence_offset_eV": 0.44, "conduction_offset_eV": -0.91, "work_of_separation_J_per_m2": 1.91, "shortest_distance_across_A": 1.81, "interface_dipole_eV": -0.13, "alignment": "straddling (type I), with the lower conduction edge in PdS and the higher valence edge in PdS"}, "standard_errors": {}, "definitions": {"valence_offset_eV": "The film's valence edge less the substrate's.", "conduction_offset_eV": "The film's conduction edge less the substrate's.", "work_of_separation_J_per_m2": "The energy to part the interface into two relaxed slabs, with the film still strained.", "shortest_distance_across_A": "The shortest distance between an atom of the substrate and one of the film.", "interface_dipole_eV": "How far joining raises the film's levels against the substrate's, from where a common vacuum level puts them."}, "search": ["the learned potential PET-MAD, with D3's dispersion, relaxed 32 placings, and has a work of separation of 1.86 J/m² for this one", "SiC ends, before relaxing and in one cell of its face, in SiC, SiC at 1.5 Å", "PdS(001) is made neutral by a partly filled outer plane, and ends, before relaxing and in 2 cells of its face, in Pd₃, Pd₂S₈ at 1.7 Å"], "other_endings": [], "bonding": "shortest distance across 1.81 Å (S–C, the film's atom first); contacts within 1.17 times their covalent radii and 0.7 Å of both atoms' shortest: S–C 2.5 per nm² at 1.81–1.89 Å, Pd–C 5.0 per nm² at 2.11–2.26 Å, Pd–Si 3.7 per nm² at 2.29–2.48 Å, S–Si 1.2 per nm² at 2.35 Å", "structure": {"cell_A": [[0.0, 8.701, 0.0], [-9.228, 0.0, 0.0], [0.0, 0.0, 56.0]], "symbols": "Si C Si C Si C Si C Si C Si C Si C Si C Si C Si C Si C Si C Si C Si C Si C Si C Si C Si C Si C Si C Si C Si C Si C Si C Si C Si C Si C Si C Si C Si C Si C Si C Si C Si C Si C Si C Si C Si C Si C Si C Si C Si C Si C Si C Si C Si C Si C Si C Si C Si C Si C Si C Si C Si C Si C Si C Si C Si C Si C Si C Si C Si C Si C Si C Si C Si C Si C Si C Si C Si C Si C Si C Pd Pd Pd S S S S Pd Pd S S S S Pd Pd Pd Pd Pd Pd S S S S Pd Pd S S S S Pd Pd Pd Pd Pd Pd S S S S Pd Pd S S S S Pd Pd Pd Pd Pd Pd S S S S Pd Pd S S S S Pd Pd Pd Pd Pd Pd S S S S Pd Pd S S S S Pd Pd Pd Pd Pd Pd S S S S Pd Pd S S S S Pd Pd Pd Pd Pd Pd S S S S Pd Pd S S S S Pd Pd Pd", "substrate_atoms": 144, "positions_from_the_learned_potential_A": [[-4.62, 1.95, 7.78], [-6.15, 1.13, 7.54], [-6.15, 0.0, 9.01], [-4.62, 3.29, 9.05], [-4.62, 2.17, 10.62], [-6.15, 1.08, 10.59], [-6.15, 0.0, 12.13], [-4.62, 3.27, 12.14], [-4.61, 2.18, 13.67], [-6.15, 1.09, 13.67], [-6.15, 0.0, 15.21], [-4.61, 3.26, 15.21], [-4.61, 2.18, 16.75], [-6.15, 1.09, 16.75], [-6.15, 0.0, 18.29], [-4.61, 3.26, 18.29], [-4.62, 2.17, 19.83], [-6.16, 1.09, 19.85], [-6.15, 0.01, 21.4], [-4.61, 3.25, 21.39], [-4.66, 2.19, 22.97], [-6.13, 1.04, 23.05], [-6.1, 8.5, 24.6], [-4.71, 3.41, 24.48], [-4.62, 6.3, 7.78], [-6.15, 5.48, 7.54], [-6.15, 4.35, 9.01], [-4.62, 7.64, 9.05], [-4.62, 6.52, 10.62], [-6.15, 5.43, 10.59], [-6.15, 4.35, 12.13], [-4.62, 7.62, 12.14], [-4.61, 6.53, 13.67], [-6.15, 5.44, 13.67], [-6.15, 4.35, 15.21], [-4.61, 7.61, 15.21], [-4.61, 6.53, 16.75], [-6.15, 5.44, 16.75], [-6.15, 4.35, 18.29], [-4.61, 7.61, 18.29], [-4.61, 6.53, 19.83], [-6.15, 5.44, 19.82], [-6.14, 4.33, 21.35], [-4.62, 7.64, 21.35], [-4.6, 6.53, 22.84], [-6.14, 5.42, 22.87], [-6.37, 4.36, 24.47], [-4.41, 7.57, 24.47], [-1.54, 1.95, 7.78], [-3.08, 1.13, 7.54], [-3.08, 0.0, 9.01], [-1.54, 3.29, 9.05], [-1.54, 2.17, 10.62], [-3.08, 1.08, 10.59], [-3.08, 0.0, 12.13], [-1.54, 3.27, 12.14], [-1.54, 2.18, 13.67], [-3.08, 1.09, 13.67], [-3.08, 0.0, 15.21], [-1.54, 3.26, 15.21], [-1.54, 2.18, 16.75], [-3.08, 1.09, 16.75], [-3.08, 0.0, 18.29], [-1.54, 3.26, 18.29], [-1.55, 2.17, 19.81], [-3.09, 1.09, 19.83], [-3.08, 0.03, 21.37], [-1.53, 3.27, 21.34], [-1.55, 2.24, 22.92], [-3.09, 1.16, 22.91], [-2.91, 0.06, 24.39], [-1.67, 3.4, 24.45], [-1.54, 6.3, 7.78], [-3.08, 5.48, 7.54], [-3.08, 4.35, 9.01], [-1.54, 7.64, 9.05], [-1.54, 6.52, 10.62], [-3.08, 5.43, 10.59], [-3.08, 4.35, 12.13], [-1.54, 7.62, 12.14], [-1.54, 6.53, 13.67], [-3.08, 5.44, 13.67], [-3.08, 4.35, 15.21], [-1.54, 7.61, 15.21], [-1.54, 6.53, 16.75], [-3.08, 5.44, 16.75], [-3.08, 4.35, 18.29], [-1.54, 7.61, 18.29], [-1.54, 6.52, 19.82], [-3.08, 5.44, 19.82], [-3.07, 4.35, 21.34], [-1.54, 7.63, 21.35], [-1.52, 6.54, 22.9], [-3.08, 5.5, 22.82], [-3.19, 4.49, 24.35], [-1.46, 7.65, 24.4], [-7.69, 1.95, 7.78], [-0.0, 1.13, 7.54], [-0.0, 0.0, 9.01], [-7.69, 3.29, 9.05], [-7.69, 2.17, 10.62], [-0.0, 1.08, 10.59], [-0.0, 0.0, 12.13], [-7.69, 3.27, 12.14], [-7.69, 2.18, 13.67], [0.0, 1.09, 13.67], [-9.23, 0.0, 15.21], [-7.69, 3.26, 15.21], [-7.69, 2.18, 16.75], [-9.23, 1.09, 16.75], [-9.23, 0.0, 18.29], [-7.69, 3.26, 18.29], [-7.69, 2.18, 19.83], [-0.01, 1.1, 19.8], [-0.01, 0.01, 21.32], [-7.67, 3.24, 21.38], [-7.71, 2.13, 22.95], [-0.02, 1.09, 22.84], [-9.12, 8.61, 24.31], [-7.82, 3.17, 24.45], [-7.69, 6.3, 7.78], [-0.0, 5.48, 7.54], [-0.0, 4.35, 9.01], [-7.69, 7.64, 9.05], [-7.69, 6.52, 10.62], [-0.0, 5.43, 10.59], [-0.0, 4.35, 12.13], [-7.69, 7.62, 12.14], [-7.69, 6.53, 13.67], [0.0, 5.44, 13.67], [-9.23, 4.35, 15.21], [-7.69, 7.61, 15.21], [-7.69, 6.53, 16.75], [-9.23, 5.44, 16.75], [-9.23, 4.35, 18.29], [-7.69, 7.61, 18.29], [-7.69, 6.53, 19.82], [-9.22, 5.44, 19.82], [-9.21, 4.32, 21.35], [-7.69, 7.62, 21.34], [-7.67, 6.49, 22.84], [-0.01, 5.43, 22.88], [-0.03, 4.28, 24.38], [-7.61, 7.54, 24.32], [-6.54, 6.57, 48.07], [-8.79, 3.48, 48.46], [-1.91, 2.13, 48.03], [-5.69, 8.66, 47.81], [-7.02, 4.38, 47.49], [-1.42, 4.39, 47.64], [-2.76, 0.05, 47.73], [-1.95, 6.63, 47.6], [-6.51, 2.06, 47.68], [-8.84, 7.04, 47.43], [-4.23, 6.05, 47.44], [-4.23, 2.7, 47.43], [-8.81, 1.25, 47.97], [-4.25, 4.39, 45.84], [-5.15, 7.55, 45.81], [-7.92, 5.64, 45.73], [-8.87, 0.09, 45.92], [-0.65, 3.24, 45.76], [-3.35, 1.24, 45.78], [-4.22, 6.06, 44.25], [-8.91, 7.17, 44.27], [-8.86, 1.73, 44.3], [-4.3, 2.74, 44.24], [-1.94, 6.59, 44.1], [-6.58, 2.24, 44.11], [-7.11, 4.48, 43.92], [-6.02, 0.01, 43.96], [-2.49, 0.12, 43.93], [-1.39, 4.35, 43.92], [-4.25, 0.07, 42.43], [-7.55, 7.74, 42.43], [-5.58, 5.44, 42.43], [-8.87, 4.42, 42.43], [-2.93, 3.39, 42.43], [-0.97, 1.09, 42.43], [-6.03, 0.0, 40.92], [-7.1, 4.48, 40.92], [-1.41, 4.35, 40.92], [-2.48, 0.13, 40.92], [-1.95, 6.59, 40.76], [-6.56, 2.24, 40.76], [-8.89, 7.08, 40.62], [-4.23, 6.1, 40.62], [-4.28, 2.73, 40.62], [-8.85, 1.75, 40.62], [-4.26, 4.42, 39.06], [-5.29, 7.49, 39.06], [-7.84, 5.69, 39.06], [-8.87, 0.07, 39.06], [-0.68, 3.14, 39.06], [-3.22, 1.34, 39.06], [-4.23, 6.1, 37.5], [-8.89, 7.08, 37.5], [-8.85, 1.75, 37.5], [-4.28, 2.73, 37.5], [-1.95, 6.59, 37.37], [-6.57, 2.24, 37.37], [-7.1, 4.49, 37.21], [-6.03, 0.0, 37.21], [-2.48, 0.14, 37.21], [-1.42, 4.35, 37.21], [-4.25, 0.07, 35.69], [-7.55, 7.74, 35.69], [-5.58, 5.44, 35.69], [-8.87, 4.42, 35.69], [-2.93, 3.39, 35.69], [-0.97, 1.09, 35.69], [-6.03, 0.0, 34.18], [-7.1, 4.48, 34.17], [-1.41, 4.35, 34.18], [-2.48, 0.13, 34.17], [-1.95, 6.59, 34.02], [-6.56, 2.24, 34.02], [-8.89, 7.08, 33.88], [-4.23, 6.1, 33.88], [-4.28, 2.73, 33.88], [-8.85, 1.75, 33.88], [-4.26, 4.42, 32.32], [-5.29, 7.49, 32.32], [-7.84, 5.69, 32.32], [-8.87, 0.07, 32.32], [-0.68, 3.14, 32.32], [-3.22, 1.34, 32.32], [-4.18, 6.13, 30.82], [-8.85, 7.1, 30.66], [-8.8, 1.76, 30.86], [-4.24, 2.75, 30.71], [-1.94, 6.63, 30.63], [-6.52, 2.24, 30.6], [-7.04, 4.49, 30.49], [-5.98, 8.69, 30.38], [-2.57, 0.12, 30.44], [-1.38, 4.4, 30.47], [-4.25, 0.09, 28.79], [-7.54, 7.87, 28.82], [-5.48, 5.53, 29.05], [-8.82, 4.57, 28.94], [-2.96, 3.65, 28.94], [-0.94, 1.14, 29.13], [-5.99, 0.09, 27.1], [-6.9, 4.65, 27.49], [-1.48, 4.67, 27.48], [-2.38, 0.22, 27.46], [-1.67, 6.69, 26.29], [-6.38, 2.36, 27.31], [-8.86, 7.69, 26.9], [-3.93, 6.22, 25.7], [-4.36, 2.68, 26.12], [-8.68, 2.4, 27.95], [-7.52, 6.02, 25.79], [-8.53, 1.46, 25.83], [-2.11, 1.85, 25.87]], "relaxed_positions_A": [[-4.62, 1.95, 7.78], [-6.15, 1.13, 7.54], [-6.15, 0.0, 9.01], [-4.62, 3.29, 9.05], [-4.62, 2.17, 10.62], [-6.15, 1.08, 10.59], [-6.15, 0.0, 12.13], [-4.62, 3.27, 12.14], [-4.61, 2.18, 13.67], [-6.15, 1.09, 13.67], [-6.15, 0.0, 15.21], [-4.61, 3.26, 15.21], [-4.61, 2.18, 16.75], [-6.15, 1.09, 16.75], [-6.15, 0.0, 18.29], [-4.61, 3.26, 18.29], [-4.61, 2.17, 19.83], [-6.15, 1.09, 19.85], [-6.16, -0.0, 21.4], [-4.61, 3.25, 21.37], [-4.65, 2.2, 22.94], [-6.13, 1.05, 23.03], [-6.07, 8.53, 24.55], [-4.72, 3.39, 24.47], [-4.62, 6.3, 7.78], [-6.15, 5.48, 7.54], [-6.15, 4.35, 9.01], [-4.62, 7.64, 9.05], [-4.62, 6.52, 10.62], [-6.15, 5.43, 10.59], [-6.15, 4.35, 12.13], [-4.62, 7.62, 12.14], [-4.61, 6.53, 13.67], [-6.15, 5.44, 13.67], [-6.15, 4.35, 15.21], [-4.61, 7.61, 15.21], [-4.61, 6.53, 16.75], [-6.15, 5.44, 16.75], [-6.15, 4.35, 18.29], [-4.61, 7.61, 18.29], [-4.62, 6.53, 19.82], [-6.15, 5.44, 19.82], [-6.14, 4.34, 21.36], [-4.62, 7.63, 21.37], [-4.6, 6.53, 22.87], [-6.14, 5.42, 22.87], [-6.38, 4.38, 24.47], [-4.4, 7.57, 24.51], [-1.54, 1.95, 7.78], [-3.08, 1.13, 7.54], [-3.08, 0.0, 9.01], [-1.54, 3.29, 9.05], [-1.54, 2.17, 10.62], [-3.08, 1.08, 10.59], [-3.08, 0.0, 12.13], [-1.54, 3.27, 12.14], [-1.54, 2.18, 13.67], [-3.08, 1.09, 13.67], [-3.08, 0.0, 15.21], [-1.54, 3.26, 15.21], [-1.54, 2.18, 16.75], [-3.08, 1.09, 16.75], [-3.08, 0.0, 18.29], [-1.54, 3.26, 18.29], [-1.54, 2.18, 19.83], [-3.07, 1.09, 19.83], [-3.08, 0.02, 21.38], [-1.54, 3.26, 21.36], [-1.55, 2.22, 22.94], [-3.09, 1.14, 22.92], [-2.9, 0.08, 24.45], [-1.68, 3.38, 24.48], [-1.54, 6.3, 7.78], [-3.08, 5.48, 7.54], [-3.08, 4.35, 9.01], [-1.54, 7.64, 9.05], [-1.54, 6.52, 10.62], [-3.08, 5.43, 10.59], [-3.08, 4.35, 12.13], [-1.54, 7.62, 12.14], [-1.54, 6.53, 13.67], [-3.08, 5.44, 13.67], [-3.08, 4.35, 15.21], [-1.54, 7.61, 15.21], [-1.54, 6.53, 16.75], [-3.08, 5.44, 16.75], [-3.08, 4.35, 18.29], [-1.54, 7.61, 18.29], [-1.54, 6.52, 19.83], [-3.08, 5.44, 19.82], [-3.07, 4.35, 21.35], [-1.55, 7.62, 21.36], [-1.52, 6.54, 22.92], [-3.07, 5.48, 22.85], [-3.19, 4.47, 24.38], [-1.44, 7.66, 24.43], [-7.69, 1.95, 7.78], [-0.0, 1.13, 7.54], [-0.0, 0.0, 9.01], [-7.69, 3.29, 9.05], [-7.69, 2.17, 10.62], [-0.0, 1.08, 10.59], [-0.0, 0.0, 12.13], [-7.69, 3.27, 12.14], [-7.69, 2.18, 13.67], [0.0, 1.09, 13.67], [-9.23, 0.0, 15.21], [-7.69, 3.26, 15.21], [-7.69, 2.18, 16.75], [-9.23, 1.09, 16.75], [-9.23, 0.0, 18.29], [-7.69, 3.26, 18.29], [-7.69, 2.18, 19.83], [-0.0, 1.09, 19.81], [-0.02, 0.0, 21.34], [-7.67, 3.24, 21.38], [-7.71, 2.13, 22.95], [-0.03, 1.09, 22.86], [-9.11, 8.63, 24.36], [-7.83, 3.17, 24.45], [-7.69, 6.3, 7.78], [-0.0, 5.48, 7.54], [-0.0, 4.35, 9.01], [-7.69, 7.64, 9.05], [-7.69, 6.52, 10.62], [-0.0, 5.43, 10.59], [-0.0, 4.35, 12.13], [-7.69, 7.62, 12.14], [-7.69, 6.53, 13.67], [0.0, 5.44, 13.67], [-9.23, 4.35, 15.21], [-7.69, 7.61, 15.21], [-7.69, 6.53, 16.75], [-9.23, 5.44, 16.75], [-9.23, 4.35, 18.29], [-7.69, 7.61, 18.29], [-7.69, 6.53, 19.82], [-9.22, 5.44, 19.83], [-9.22, 4.33, 21.37], [-7.7, 7.62, 21.34], [-7.66, 6.5, 22.85], [-0.0, 5.44, 22.9], [-0.05, 4.3, 24.41], [-7.59, 7.54, 24.35], [-6.58, 6.57, 48.18], [-8.83, 3.47, 48.56], [-1.95, 2.12, 48.13], [-5.74, 8.65, 47.91], [-7.06, 4.38, 47.59], [-1.46, 4.39, 47.75], [-2.8, 0.04, 47.83], [-1.99, 6.63, 47.71], [-6.55, 2.06, 47.79], [-8.89, 7.04, 47.54], [-4.28, 6.05, 47.54], [-4.28, 2.7, 47.53], [-8.85, 1.25, 48.07], [-4.3, 4.39, 45.94], [-5.19, 7.55, 45.91], [-7.96, 5.64, 45.83], [-8.91, 0.09, 46.03], [-0.69, 3.23, 45.87], [-3.39, 1.23, 45.88], [-4.26, 6.06, 44.35], [-8.95, 7.17, 44.37], [-8.9, 1.73, 44.41], [-4.34, 2.74, 44.34], [-1.98, 6.59, 44.2], [-6.63, 2.24, 44.21], [-7.15, 4.48, 44.02], [-6.06, 0.0, 44.06], [-2.54, 0.11, 44.04], [-1.44, 4.35, 44.03], [-4.29, 0.07, 42.54], [-7.59, 7.74, 42.54], [-5.62, 5.44, 42.54], [-8.91, 4.42, 42.54], [-2.98, 3.39, 42.54], [-1.01, 1.09, 42.54], [-6.07, 0.0, 41.02], [-7.14, 4.48, 41.02], [-1.46, 4.35, 41.02], [-2.52, 0.13, 41.02], [-1.99, 6.59, 40.86], [-6.61, 2.24, 40.86], [-8.94, 7.08, 40.73], [-4.27, 6.1, 40.73], [-4.32, 2.73, 40.73], [-8.89, 1.75, 40.73], [-4.3, 4.42, 39.17], [-5.33, 7.49, 39.17], [-7.88, 5.69, 39.17], [-8.91, 0.06, 39.17], [-0.72, 3.14, 39.17], [-3.26, 1.34, 39.17], [-4.28, 6.1, 37.6], [-8.94, 7.08, 37.6], [-8.89, 1.75, 37.6], [-4.32, 2.73, 37.6], [-1.99, 6.59, 37.47], [-6.61, 2.24, 37.47], [-7.14, 4.48, 37.31], [-6.07, 0.0, 37.31], [-2.52, 0.13, 37.31], [-1.46, 4.35, 37.31], [-4.29, 0.07, 35.8], [-7.59, 7.74, 35.8], [-5.62, 5.44, 35.79], [-8.91, 4.42, 35.8], [-2.98, 3.39, 35.8], [-1.01, 1.09, 35.79], [-6.07, 0.0, 34.28], [-7.14, 4.48, 34.28], [-1.46, 4.35, 34.28], [-2.52, 0.13, 34.28], [-1.99, 6.59, 34.12], [-6.61, 2.24, 34.12], [-8.94, 7.08, 33.99], [-4.27, 6.1, 33.99], [-4.32, 2.73, 33.99], [-8.89, 1.75, 33.99], [-4.3, 4.42, 32.42], [-5.33, 7.49, 32.43], [-7.88, 5.69, 32.42], [-8.91, 0.06, 32.42], [-0.72, 3.14, 32.43], [-3.26, 1.34, 32.42], [-4.22, 6.14, 30.92], [-8.88, 7.09, 30.77], [-8.84, 1.77, 30.96], [-4.29, 2.74, 30.84], [-1.95, 6.64, 30.77], [-6.56, 2.25, 30.71], [-7.07, 4.5, 30.59], [-6.03, 8.69, 30.51], [-2.57, 0.13, 30.55], [-1.42, 4.41, 30.59], [-4.28, 0.11, 28.92], [-7.56, 7.85, 28.93], [-5.51, 5.56, 29.13], [-8.86, 4.58, 29.04], [-3.04, 3.66, 29.1], [-0.96, 1.16, 29.22], [-6.05, 0.09, 27.33], [-6.93, 4.68, 27.56], [-1.57, 4.65, 27.59], [-2.41, 0.21, 27.55], [-1.6, 6.58, 26.25], [-6.41, 2.39, 27.46], [-8.87, 7.69, 26.97], [-3.93, 6.23, 25.75], [-4.52, 2.32, 25.92], [-8.77, 2.42, 27.97], [-7.51, 6.04, 25.83], [-8.47, 1.53, 25.86], [-2.12, 1.89, 25.96]], "largest_force_eV_per_A": 0.073}, "notes_on_the_results": {"warnings": ["Alone, the slab of PdS has states deep in its gap, as a face that isn't fully reconstructed does. Its bare levels, the dipole and the work may therefore be far from a real surface's, and so may the line-up where the crystals hardly bond.", "The joined cell has next to no gap in r²SCAN, so the offsets depend on how the states there are filled.", "The joined cell has rearranged, moving an atom of S in PdS by 1.5 Å, and another search could end elsewhere.", "The crystals have begun to react or mix, and the values include that. These atoms have lost at least half of their shortest bonds to their own crystal, and are bonded to the other: 1 S of PdS (from Pd to C).", "Alone, the slab of PdS has rearranged, moving an atom of Pd by 2.0 Å. Its bare levels are that slab's, and the work is measured against it."]}, "run_times": ["structure search with the learned potential PET-MAD and D3 (256 atoms): 836 s on 16 vCPUs (AMD EPYC).", "r²SCAN+rVV10 potentials and edges of a bulk crystal in our DFT code, 2 runs (2 to 16 atoms): 6 to 8 s each on 16 vCPUs (Intel Xeon).", "HSE06 band edges of a bulk crystal in our DFT code, 2 runs (2 to 16 atoms): 8 to 10 s each on 16 vCPUs (AMD EPYC, Intel Xeon).", "r²SCAN+rVV10 relaxation of a slab in our DFT code, 3 runs (112 to 256 atoms): 67 to 2,017 s each on 16 vCPUs (AMD EPYC, Intel Xeon).", "r²SCAN+rVV10 single point of a slab in our DFT code, 3 runs (112 to 256 atoms): 62 to 433 s each on 16 vCPUs (AMD EPYC, Intel Xeon)."]}